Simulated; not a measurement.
{"fragment": "CH3", "formula": "CH3", "covered_by": "O*, about 10.9 a nm²", "face": "θ-CuAl₂(001)", "about": "Part of a network of reactions for the thermal atomic layer deposition of CuAl2 on itself. The slab was cut from the crystal at rev-vdW-DF2's lattice (a = 6.044, c = 4.870 Å), and is 7.1 Å thick, with its lowest 55% of atoms held and Al outermost. In rev-vdW-DF2 it had the lowest surface energy of 29 endings of 9 low-index faces that aren't polar, each in its smallest cell, at chemical potentials midway between those of the film's equilibria with its two neighbouring solids. In rev-vdW-DF2's tests of this slab with Cl, CO and an adatom, a finer k-mesh than the energies' moved an energy of adsorption by up to 0.07 eV (5.8%), a wider cell (where the site was the same) by 0.02 eV (1.8%), and more held layers by 0.10 eV (8.0%), where the percentages are of those energies' mean size. The film is taken to be this form of the crystal, though it may grow in another, or be amorphous.", "method": "Plane-wave PAW DFT. rev-vdW-DF2 made the structures and vibrations, from starts that learned potentials proposed, and r²SCAN+rVV10, optB88-vdW and RPBE are single points on those structures. optB88-vdW is close kin to rev-vdW-DF2, so their agreement shows little. RPBE has no dispersion, so it binds large fragments too weakly, to the slab and to each other. A star marks what is adsorbed. Energies are electronic, with no zero-point energy unless they say so. PET-MAD ran with D3 dispersion.", "no_result": "In DFT no start left it on the surface with the layer and the slab whole, and with no bond to a spectator that would count here as another species. That doesn't show that it can't bind.", "run_times": ["a search for a fragment's layers with the learned potential PET-MAD (145 atoms): 3,817 s on 16 vCPUs (AMD EPYC).", "anneals by molecular dynamics, and relaxations with a learned potential, and not DFT (130 atoms): 143 s on one shared H100.", "relaxations with a learned potential, and not DFT, 2 runs (130 to 134 atoms): 1 s each on one shared H100.", "rev-vdW-DF2 relaxation of a slab, 6 runs (130 to 134 atoms): 97 to 354 s each on 16 vCPUs (AMD EPYC, Intel Xeon).", "rev-vdW-DF2 single point on a slab, with a search for lower electronic states, 3 runs (130 atoms): 48 to 740 s each on 16 vCPUs (AMD EPYC, Intel Xeon).", "a search for a fragment's poses with the learned potential PET-MAD (114 atoms): 247 s on 16 vCPUs (Intel Xeon).", "a search for a fragment's poses among spectators with the learned potential PET-MAD (134 atoms): 1,244 s on 16 vCPUs (Intel Xeon).", "r²SCAN+rVV10 single point on a slab, with a search for lower electronic states (130 atoms): 498 s on 16 vCPUs (Intel Xeon).", "optB88-vdW single point on a slab, with a search for lower electronic states (130 atoms): 195 s on 16 vCPUs (Intel Xeon).", "RPBE single point on a slab, with a search for lower electronic states (130 atoms): 74 s on 16 vCPUs (AMD EPYC)."]}